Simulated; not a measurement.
{"property": "local vibrational modes of a defect", "host": "zinc-blende ZnSe", "formula": "ZnSe", "defect": "Al on a site of Zn paired with a vacancy of Zn", "symbol": "Al_Zn–v_Zn", "charge": "-1", "space_group_of_the_host": "F-43m", "series": ["Local modes of Al on a site of Zn paired with another defect, in zinc-blende ZnSe", "Local modes of Al_Zn–v_Zn in zinc-blende ZnSe, by charge", "Local modes of Al_Zn–v_Zn(-1) across hosts"], "method": "Every value is calculated by DFT, and not measured, in the plane-wave PAW program VASP 6.6.1, and is in the meta-GGA r²SCAN unless it's under another method's name. The cell has 64 sites, on the lattice of r²SCAN in our DFT code, with a shifted 2×2×2 k-mesh, a cutoff of 500 eV and the PAW files Al, Se_GW and Zn_GW. Its charge has a uniform background, and its forces no correction for that. Each run began with a rough one in PBEsol, from neutral atoms, whose mismatch in charge can set off a BRMIX warning there. The form and spin that it starts from were the lowest at this charge in HSE06, in a search of many sites, shapes and spins in our DFT code, on an earlier build, in which this charge is stable for some Fermi levels. That leaves out states whose carrier spreads into the host's bands. Such a search misses a lower form in about 4% of cases. r²SCAN relaxed that start, and moved the light atom (Al#1) by ±0.02 Å along three axes. The other force constants began as the perfect supercell's in r²SCAN, with guessed springs for new bonds. Those that a local mode needs were then calculated, by further moves along it, until at least 95% of it lay along calculated moves. That analysis is by our own code. To compare methods, r²SCAN, the screened hybrid HSE06 and the GGAs PBEsol and RPBE were each set to relax the defect in a cell of 64 sites with one k-point, and to move it there along the highest of those modes, up to three (only the highest of a degenerate set), allowing for a small change in their shape. All keep that one lattice. Each method's own would change its values. There is no dispersion term, spin–orbit coupling, temperature or zero-point expansion of the lattice.", "lab_check": "For modes of heavier atoms, r²SCAN passed a check against 45 measured lines in semiconductors, with none in an oxide. It found no mode for one. Its harmonic values of the rest were 2.0% off on average and 9% at worst, and its changes between defects in one host were 8% off, with the right sign in 269 of the 270 that were over 3%. HSE06 was about 2% off, and PBEsol and RPBE 3 to 4% too low. Over both H and heavier atoms, 45 isotope shifts were 4.6% off. Most of the measured lines were read in abstracts, reviews and tables, and no mode in a gap of the host's bands was among them.", "known_error": "No larger cell was tried in this host. In silicon, a cell of this size with this k-mesh mostly gave wavenumbers up to 3% lower than one of 216 sites, and another structure for H beside Pt or Ag. Harder PAW files at 950 eV changed 115 defects' modes by 0.5% on average and 7% at most. Moving every atom changed three defects' by at most 0.2%. A mode near a band's edge can count as local in one cell and not in another, and one can be missed if it's weakly localised, above all in a gap, or if it lies mostly on a displaced neighbour. Under 1,000 cm⁻¹ HSE06's values, which come from its forces, are now and then rough. ", "definitions": "A local mode here lies outside the perfect crystal's phonon bands (over 1% above their top, or in a gap and 2.5% clear of them), and has at least 30% of its kinetic energy on the light atoms and their neighbours. The defect's other atoms may have modes of their own, which are given apart, and only where they were calculated and lie over 2% above the bands. The point group is that of the atoms within about 3 Å of the defect, to 0.05 Å. Modes that it makes degenerate are given as one, at their mean, since the cell's shape and its k-points can split them, and can lower the point group too. Wavenumbers are harmonic unless they're called anharmonic, and are for each element's commonest isotope. Whether a mode shows in infrared absorption or Raman scattering isn't calculated. A light atom's force constants and own wavenumbers are with every other atom held, along its three principal axes, and aren't lines of a spectrum. Its quartiles are those of the wavenumbers among which its kinetic energy along that axis is shared once all atoms move. Inside the host's bands these are rough, since they rest mostly on the perfect crystal's force constants, and are no sharp lines. A small v is a vacancy.", "structure_in_r²SCAN": {"shape": "One Al lies on a 4-fold site of Zn, with 4 Se at 2.36 to 2.43 Å. A 4-fold site of Zn is empty, 3.97 Å from the Al.", "point_group": "Cs", "atoms_Å": {"Al#1": "0.000 0.000 0.000", "Se#2": "1.269 1.405 1.404", "Se#3": "1.337 -1.433 -1.435", "Se#4": "-1.440 -1.411 1.362", "Se#5": "-1.439 1.363 -1.411"}, "largest_force_left_eV/Å": 0.009}, "electrons_in_r²SCAN": {"net_spin_μB": 0, "least_gap_within_one_spin_at_the_k_point_eV": 2.72, "energies_of_other_net_spins_above_it_unrelaxed_with_64_sites_and_one_k_point_eV": {"2 μB": 2.72}}, "top_of_the_host's_phonon_bands_in_r²SCAN": "248 cm⁻¹, from the force constants of a perfect cell of 216 sites. Those lack the long-range field of the longest longitudinal optical waves, which may lie higher, or in a gap. Without that field a gap among the optical bands can also close, and a mode in it then isn't listed.", "local_modes": [{"r²SCAN_wavenumber_cm⁻¹": 381, "degeneracy": 1, "lies": "54% above the host's phonon bands", "motion": "It mainly stretches Se#2–Al#1.", "shares_of_its_kinetic_energy": {"Al#1": 0.83, "Se#2": 0.13}, "moves_for_a_longest_of_1": {"Al#1": "-0.45 -0.63 -0.63", "Se#2": "0.11 0.14 0.14", "Se#3": "-0.03 0.05 0.05"}, "changes_of_bonds_with_those_moves": {"Al#1–Se#2": 1.22, "Al#1–Se#3": -0.57, "Al#1–Se#4": -0.32, "Al#1–Se#5": -0.32}, "direction_of_Al#1's_move": "8° from a ⟨111⟩ direction", "by_method_with_64_sites_and_one_k_point_cm⁻¹": {"r²SCAN": 386, "HSE06": 389, "PBEsol": 369, "RPBE": 380}, "methods'_range_as_%_of_their_mean": 5.3}, {"r²SCAN_wavenumber_cm⁻¹": 336, "degeneracy": 1, "lies": "35% above the host's phonon bands", "motion": "It mainly stretches Se#4–Al#1.", "shares_of_its_kinetic_energy": {"Al#1": 0.81, "Se#4": 0.1, "Se#3": 0.03}, "moves_for_a_longest_of_1": {"Al#1": "0.50 0.41 -0.76", "Se#3": "-0.06 0.04 0.08", "Se#4": "-0.12 -0.12 0.12", "Se#5": "0.03 -0.05 0.06"}, "changes_of_bonds_with_those_moves": {"Al#1–Se#3": -0.6, "Al#1–Se#4": 1.17, "Al#1–Se#5": -0.45}, "direction_of_Al#1's_move": "15° from a ⟨111⟩ direction", "by_method_with_64_sites_and_one_k_point_cm⁻¹": {"r²SCAN": 340, "HSE06": 344, "PBEsol": 323, "RPBE": 337}, "methods'_range_as_%_of_their_mean": 6.2}, {"r²SCAN_wavenumber_cm⁻¹": 335, "degeneracy": 1, "lies": "35% above the host's phonon bands", "shares_of_its_kinetic_energy": {"Al#1": 0.81, "Se#5": 0.09, "Se#3": 0.06}, "moves_for_a_longest_of_1": {"Al#1": "0.74 -0.66 0.13", "Se#3": "-0.09 0.10 0.08", "Se#5": "-0.12 0.11 -0.10"}, "changes_of_bonds_with_those_moves": {"Al#1–Se#3": -0.87, "Al#1–Se#5": 1.08}, "direction_of_Al#1's_move": "8° from a ⟨110⟩ direction", "by_method_with_64_sites_and_one_k_point_cm⁻¹": {"r²SCAN": 344, "HSE06": 341, "PBEsol": 325, "RPBE": 331}, "methods'_range_as_%_of_their_mean": 5.6}], "light_atoms_in_r²SCAN": [{"atom": "Al#1", "neighbours_Å": {"Se#2": 2.357, "Se#3": 2.429, "Se#4": 2.433, "Se#5": 2.433}, "principal_axes": [{"axis": "-0.47 -0.63 -0.63", "force_constant_eV/Å²": 12.1, "own_wavenumber_cm⁻¹": 350, "quartiles_cm⁻¹": [380, 380, 380]}, {"axis": "-0.08 -0.67 0.74", "force_constant_eV/Å²": 9.39, "own_wavenumber_cm⁻¹": 308, "quartiles_cm⁻¹": [340, 340, 340]}, {"axis": "-0.88 0.39 0.26", "force_constant_eV/Å²": 9.35, "own_wavenumber_cm⁻¹": 307, "quartiles_cm⁻¹": [340, 340, 340]}]}], "bonds_by_method_with_64_sites_and_one_k_point_Å": {"mean from Al#1 to Se#2, Se#3, Se#4 and Se#5": {"r²SCAN": 2.412, "HSE06": 2.406, "PBEsol": 2.429, "RPBE": 2.416}}, "host_crystal": {"primitive_cell_Å": ["2.8333 -2.8333 0.0000", "-2.8333 0.0000 -2.8333", "2.8333 2.8333 0.0000"], "supercell_matrices": {"64 sites": [[-2, 0, 2], [-2, 0, -2], [-2, -4, -2]]}}, "run_times": ["r²SCAN relaxation, force constants and local modes, in VASP, in the small cell, on a 2×2×2 k-mesh (63 atoms): 2,607 s on 32 vCPUs (AMD EPYC).", "r²SCAN relaxation and displacements, in VASP, in the small cell (63 atoms): 1,176 s on 16 vCPUs (AMD EPYC).", "HSE06 relaxation and displacements, in VASP, in the small cell (63 atoms): 2,819 s on 32 vCPUs (AMD EPYC).", "PBEsol relaxation and displacements, in VASP, in the small cell (63 atoms): 670 s on 16 vCPUs (Intel Xeon).", "RPBE relaxation and displacements, in VASP, in the small cell (63 atoms): 1,460 s on 16 vCPUs (AMD EPYC).", "r²SCAN single point at another spin, in VASP, in the small cell (63 atoms): 128 s on 32 vCPUs (AMD EPYC)."]}